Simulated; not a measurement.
{"formula": "Ra2ScReO6", "space_group": "Fm-3m", "property": "orbital make-up of the electronic states", "method": {"name": "r²SCAN, with Löwdin's projections of the states", "program": "our DFT code", "known_error": "In our tests on 61 crystals, our DFT code and VASP agreed within 0.05 eV on a centre and 1 point on a share nine times in ten, but another choice of orbitals often changes a share by 10 to 60% of itself, and typically moves a centre by 0.1 eV, or by 0.3 for an early metal's d and 0.7 for a metal's p."}, "notes": ["Our DFT code projects the states on free atoms' orbitals, made orthogonal by Löwdin's method, and our own script averages over energy, so counts and shares are approximate.", "A shell's centre is the mean energy of the middle 80% of its filled states, over all its element's atoms, and its marks are the means around their 10% and 90% points. Its count includes its share of the bonds, so a formally empty shell has one too.", "What a shell has below the lowest energy that is counted, as in the 2s bands of N, O and F, is left out, so its count can be short.", "Energies are from the Fermi level, and states are counted down to −12 eV. A shell may have gaps between its marks, so its centre is a mean and needn't be a level. Weight in a distant band can pull a mark far out, and the centre too.", "Densities of states are of both spins, and are converged to about 5%, except beside narrow peaks and in dips. Those at the Fermi level are averaged over about 0.1 eV, so beside a steep edge they take in its tail.", "The rest of the states lies in shells that aren't named, such as most elements' outer s, or in no orbital, as between the atoms. Most metals' empty p shells aren't projected on, so their neighbours' counts and shares take in part of that weight.", "The empty d shell of Ra is projected on for the shares, and not for the counts.", "The d shells of Ra and Sc are wide enough to take in part of the neighbours' states, so their weight in the filled states and at the Fermi level can be too high.", "These states are calculated without spin–orbit coupling, which would split Re 5d.", "The remaining notes are on the crystal's structure and ground state.", "Nearly all the compounds of Ra from which the hull is built are copies of like elements' compounds, so a missing competing phase is likelier than usual.", "Without a U, r²SCAN can turn an insulating oxide or halide with moments into a metal.", "The magnetic orders were compared without spin–orbit coupling, which is strong on Re, and can change which is lowest.", "r²SCAN can give a metal moments that are too large, or that the real one lacks, and can choose the wrong order."], "caution": "The crystal's structure or ground state is in some doubt; see the notes after the results.", "values": {"filled_shells": {"Sc 3d": {"electrons_per_atom": 1.3, "centre_eV": -4.59, "lower_mark_eV": -7.8, "upper_mark_eV": -1.2}, "Re 5d": {"electrons_per_atom": 4.4, "centre_eV": -4.86, "lower_mark_eV": -7.2, "upper_mark_eV": -0.2}, "O 2p": {"electrons_per_atom": 5.1, "centre_eV": -4.31, "lower_mark_eV": -6.8, "upper_mark_eV": -2.8}}, "states_at_the_fermi_level_per_eV_per_atom": 0.41, "mean_states_per_eV_per_atom_in_ranges_from_the_fermi_level": {"−1.5 to 0 eV": 0.13, "−0.3 to 0 eV": 0.35, "0 to 0.3 eV": 0.33, "0 to 1.5 eV": 0.23}, "shares_at_the_fermi_level_percent": {"Re 5d": 56, "O 2p": 36, "Ra 6d": 3, "Sc 3d": 3, "the rest": 3}, "states_at_the_fermi_level_per_eV_per_atom_of_its_element": {"Ra 6d": 0.06, "Sc 3d": 0.11, "Re 5d": 2.29, "O 2p": 0.25}}, "structure": {"cell": {"a": 8.264}, "sites": [["Ra", "8c", 0.25, 0.25, 0.25], ["Sc", "4a", 0, 0, 0], ["Re", "4b", 0.5, 0.5, 0.5], ["O", "24e", 0.2598, 0, 0]], "relaxed_in": "r²SCAN", "starting_structure": "a guess, made by putting other elements into another crystal's structure, with its cell estimated from like compounds, by learned potentials and a fit to DFT's volumes"}, "ground_state": {"method": "r²SCAN", "program": "our DFT code", "energy_above_hull_meV_per_atom": 0, "magnetic_order": "antiferromagnetic"}, "notes_on_the_results": {"notes": ["Within 1.5 eV of the Fermi level the density of states, per eV and atom and averaged over about 0.1 eV, is highest (0.47) at +0.10 eV. It stays above half of that from −0.53 to +0.23 eV. Unaveraged, it is under 0.002, as in a gap or a very light band, from about −2.47 to −0.67 eV.", "The remaining notes are on the crystal's structure and ground state.", "The Re ions lie on a symmetry axis and, by a rough count from the net moment, may have their d level partly filled. Uniform strains that split it led to no clearly lower state, but no run started from a Jahn–Teller distortion that alternates from ion to ion. So r²SCAN could have missed a gap that needs such a distortion, or an order of the orbitals or charges."]}, "run_times": {"this_property": ["Our DFT code, r²SCAN single point with density of states, 2 runs (20 atoms, 7×7×7 k-mesh, 13×13×13 k-mesh for the density of states, spin-polarised): 86 s to 2.4 min each on 16 vCPUs (Intel Xeon).", "Of these, the runs added for the analysis of the shells (methods run: r²SCAN) used 38 vCPU-minutes.", "Of these, the runs added for the analysis of the Fermi level (methods run: r²SCAN) used 23 vCPU-minutes.", "A calculation may also rest on runs that weren't added for it."]}}